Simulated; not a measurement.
{"material": "Pnma BaCu₂Se₂(101) on P6₃/mmc InSe(0001)", "family": "junctions of semiconductors and insulators", "design": {"substrate": "InSe", "film": "BaCu2Se2", "fit": 1}, "method": "One abrupt interface between two stoichiometric slabs in vacuum, at 0 K, with the film strained to the substrate. Indices are on the axes of each space group's standard setting. Each crystal was relaxed beforehand in r²SCAN+rVV10 in VASP. The learned potential PET-MAD ranked its faces and endings, and with D3 chose the arrangement, and but for magnetic metals and some other magnets set the film's thinning and inner displacements and each slab's far face, which DFT holds as they are. r²SCAN+rVV10 in our DFT code (PAW, 480 eV, dipole correction) relaxed up to 6 Å on each side of the interface, and the same atoms of each slab alone, for up to three pairs of endings. The values are those of the pair whose joined cell has the lowest energy in that DFT, once their unlike far faces are allowed for. The joined cells have the same atoms, and what one far face costs more than another is taken from single points of the same method, on slabs as wide as one repeat of the ending, which have those far faces, as the potential relaxed them, under the same top. Band edges are those of the unstrained bulk crystals in HSE06, plus any spin–orbit shift, lined up by the atoms' potentials in each slab's middle, and followed to the interface along any field there. The spin–orbit shifts of InSe and BaCu₂Se₂ are from r²SCAN in VASP.", "check_against_measurements": {"summary": "The valence offsets were compared with published measurements on 103 pairs, whatever face was measured, and the conduction offsets on 40, many of them derived from measured gaps. They were 0.91 and 0.93 eV off (root mean square). Half of the valence offsets were within 0.38 eV, but 19 missed by over 1 eV, and the worst by 3.9 eV. Sorted afterwards, those with a face that is said to be made neutral by a partly filled plane, or with a warning of a field, did no better than predicting no change, and those with a gap of over 6 eV were about 1.2 eV off. The work and the dipole are unchecked. About a fifth of the library was added after this comparison: most of its magnets, ordered alloys and semimetals, every crystal of over 24 atoms, and those with Pr, Nd or a noble gas.", "properties": {"valence offset": {"bar": "missed, with a mean error in a change of 0.92 eV, against a bar of 0.35 and 1.76 for predicting no change", "least_change_taken_as_resolved": "0.95 eV"}, "conduction offset": {"bar": "missed, with a mean error in a change of 0.70 eV, against a bar of 0.35 and 1.42 for predicting no change", "least_change_taken_as_resolved": "0.95 eV"}}}, "warnings": ["Nothing tests how far the two crystals would react in time, or whether this interface could be grown. Other faces, endings or oxygen contents can give very different values."], "caution": "Some of these results are doubtful; see the notes after them.", "substrate": {"formula": "InSe", "space_group": "P6_3/mmc", "lattice_lengths_A": [4.026, 4.026, 16.911], "face": "(0001)", "cells_in_the_ending": 1, "outer_planes_before_relaxing": "Se, In at 1.3 Å", "on_the_relaxed_bare_face": "each element's outermost atom lies at a depth of 0.0 Å for Se and 1.3 Å for In", "hse06_gap_eV": 1.12, "r2scan_rvv10_gap_without_spin_orbit_coupling_eV": 0.81, "spin_orbit_coupling_included": true, "bare_ionisation_energy_eV": 5.69, "bare_electron_affinity_eV": 4.57}, "film": {"formula": "BaCu2Se2", "space_group": "Pnma", "lattice_lengths_A": [9.511, 4.175, 10.752], "face": "(101)", "cells_in_the_ending": 1, "outer_planes_before_relaxing": "Se, CuSe at 0.4 Å, Ba at 0.8 Å, Cu at 1.1 Å", "on_the_relaxed_bare_face": "each element's outermost atom lies at a depth of 0.0 Å for Se, 0.8 Å for Cu and 0.9 Å for Ba", "note": "The lattice lengths are the unstrained crystal's, and the bare levels the strained film's.", "hse06_gap_eV": 1.68, "r2scan_rvv10_gap_without_spin_orbit_coupling_eV": 1.0, "spin_orbit_coupling_included": true, "bare_ionisation_energy_eV": 4.77, "bare_electron_affinity_eV": 3.08}, "fit": "1 cell of BaCu₂Se₂(101) on 4 of InSe(0001), with [010] along [11-20], in 56.1 Å² and 128 atoms; the film is strained by −2.9% and −3.6% in the plane and +3.2% along its normal", "values": {"valence_offset_eV": 1.02, "conduction_offset_eV": 1.58, "work_of_separation_J_per_m2": 0.31, "shortest_distance_across_A": 2.36, "interface_dipole_eV": 0.09, "alignment": "staggered (type II), with the lower conduction edge in InSe and the higher valence edge in BaCu₂Se₂"}, "standard_errors": {"valence_offset_eV": 0.2, "conduction_offset_eV": 0.2, "interface_dipole_eV": 0.2}, "definitions": {"valence_offset_eV": "The film's valence edge less the substrate's.", "conduction_offset_eV": "The film's conduction edge less the substrate's.", "work_of_separation_J_per_m2": "The energy to part the interface into two relaxed slabs, with the film still strained.", "shortest_distance_across_A": "The shortest distance between an atom of the substrate and one of the film.", "interface_dipole_eV": "How far joining raises the film's levels against the substrate's, from where a common vacuum level puts them.", "standard_errors": "Rough allowances for tied endings, a field in a slab, charge in r²SCAN's bands or a semimetal's gap on the k-mesh. They aren't statistical, and leave out the method's own error."}, "search": ["the learned potential PET-MAD, with D3's dispersion, relaxed 48 placings of 3 pairs of endings, and has a work of separation of 0.39 J/m² for this one", "InSe ends, before relaxing and in one cell of its face, in Se, In at 1.3 Å", "BaCu₂Se₂ ends, before relaxing and in one cell of its face, in Se, CuSe at 0.4 Å, Ba at 0.8 Å, Cu at 1.1 Å"], "other_endings": ["in the same DFT with BaCu₂Se₂ ending in CuSe, Se at 0.6 Å, BaCu at 1.0 Å, BaCu at 1.8 Å, which ranks 0.16 J/m² behind: valence offset +0.76 eV, conduction offset +1.32 eV, dipole +0.21 eV and work of separation 0.31 J/m², with a bare ionisation energy of 5.15 eV for BaCu₂Se₂ and Cu–Se nearest across (its joined cell's furthest atom, of Cu, moved 1.26 Å; less sure, for charge in r²SCAN's own bands and a rearranged joined cell)", "in the same DFT with BaCu₂Se₂ ending in Se, BaCu at 1.3 Å, CuSe at 2.2 Å, which ranks 0.17 J/m² behind: valence offset +0.70 eV, conduction offset +1.26 eV, dipole −0.08 eV and work of separation 0.29 J/m², with a bare ionisation energy of 4.91 eV for BaCu₂Se₂ and Se–Se nearest across (its joined cell's furthest atom, of Se, moved 1.13 Å; less sure, for charge in r²SCAN's own bands)"], "bonding": "shortest distance across 2.36 Å (Cu–Se, the film's atom first); contacts within 1.17 times their covalent radii and 0.7 Å of both atoms' shortest: Cu–Se 1.8 per nm² at 2.36 Å, Ba–Se 1.8 per nm² at 3.73 Å", "structure": {"cell_A": [[4.026, 0.0, 0.0], [0.0, 13.945, 0.0], [0.0, 0.0, 67.2]], "symbols": "Se In In Se Se In In Se Se In In Se Se In In Se Se In In Se Se In In Se Se In In Se Se In In Se Se In In Se Se In In Se Se In In Se Se In In Se Se Cu Se Ba Cu Cu Ba Se Cu Se Se Se Cu Ba Cu Cu Ba Cu Se Se Se Cu Se Ba Cu Cu Ba Se Cu Se Se Se Cu Ba Cu Cu Ba Cu Se Se Se Cu Se Ba Cu Cu Ba Se Cu Se Se Se Cu Ba Cu Cu Ba Cu Se Se Se Cu Se Ba Cu Cu Ba Se Cu Se Se Se Cu Ba Cu Cu Ba Cu Se Se", "substrate_atoms": 48, "positions_from_the_learned_potential_A": [[0.01, 2.33, 6.67], [2.02, 1.17, 7.94], [2.01, 1.16, 10.73], [0.0, 2.32, 12.0], [2.01, 1.16, 15.13], [0.0, 2.32, 16.4], [0.0, 2.32, 19.19], [2.01, 1.16, 20.46], [0.0, 2.32, 23.59], [2.01, 1.15, 24.81], [2.02, 1.06, 27.58], [0.01, 2.34, 28.79], [2.02, 5.82, 6.67], [0.01, 4.66, 7.94], [0.0, 4.65, 10.73], [2.01, 5.81, 12.0], [0.0, 4.65, 15.13], [2.01, 5.81, 16.4], [2.01, 5.81, 19.19], [0.0, 4.65, 20.46], [2.01, 5.81, 23.59], [4.02, 4.65, 24.82], [0.0, 4.76, 27.62], [2.01, 5.79, 29.0], [0.01, 9.3, 6.67], [2.02, 8.14, 7.94], [2.01, 8.13, 10.73], [0.0, 9.3, 12.0], [2.01, 8.13, 15.13], [0.0, 9.3, 16.4], [0.0, 9.3, 19.19], [2.01, 8.13, 20.46], [0.0, 9.3, 23.59], [2.01, 8.14, 24.88], [2.01, 8.18, 27.72], [0.0, 9.32, 29.02], [2.02, 12.79, 6.67], [0.01, 11.63, 7.94], [0.0, 11.62, 10.73], [2.01, 12.78, 12.0], [0.0, 11.62, 15.13], [2.01, 12.78, 16.4], [2.01, 12.78, 19.19], [0.0, 11.62, 20.46], [2.01, 12.78, 23.59], [4.02, 11.62, 24.85], [0.0, 11.58, 27.64], [2.02, 12.75, 28.94], [0.01, 0.48, 60.36], [2.02, 1.37, 59.5], [4.01, 6.61, 60.53], [2.02, 12.24, 59.16], [4.01, 8.42, 58.92], [1.99, 7.22, 59.6], [0.0, 4.35, 58.28], [2.0, 9.37, 57.96], [0.0, 0.74, 57.79], [2.01, 2.08, 57.23], [4.03, 12.48, 56.55], [2.01, 5.81, 56.21], [2.01, 11.1, 56.05], [4.02, 8.34, 55.62], [2.01, 3.59, 55.23], [4.02, 5.2, 54.86], [2.01, 0.33, 54.54], [0.0, 11.47, 54.21], [0.0, 2.9, 53.99], [2.01, 10.14, 53.72], [0.0, 6.72, 52.9], [2.01, 7.97, 52.67], [0.0, 13.13, 52.35], [2.02, 4.53, 51.86], [0.0, 1.67, 51.86], [2.01, 13.14, 51.0], [4.03, 10.28, 51.01], [2.01, 1.67, 50.51], [0.0, 6.84, 50.2], [2.01, 8.09, 49.97], [4.02, 4.67, 49.15], [2.01, 11.91, 48.87], [2.01, 3.34, 48.66], [4.03, 0.53, 48.34], [2.01, 9.6, 48.01], [4.02, 11.32, 47.5], [2.01, 6.46, 47.18], [0.0, 3.65, 46.86], [0.0, 9.02, 46.63], [2.01, 2.32, 46.36], [0.0, 12.84, 45.54], [2.01, 0.14, 45.32], [0.0, 5.31, 45.0], [2.02, 10.65, 44.51], [0.0, 7.79, 44.51], [2.01, 5.32, 43.65], [4.03, 2.46, 43.65], [2.01, 7.8, 43.16], [0.0, 12.97, 42.85], [2.01, 0.27, 42.61], [4.02, 10.79, 41.79], [2.01, 4.08, 41.52], [2.01, 9.46, 41.3], [4.03, 6.65, 40.98], [2.01, 1.78, 40.66], [4.02, 3.5, 40.15], [2.01, 12.58, 39.83], [0.0, 9.77, 39.5], [0.0, 1.2, 39.28], [2.01, 8.44, 39.01], [0.0, 5.02, 38.19], [2.01, 6.27, 37.96], [0.0, 11.43, 37.64], [2.02, 2.82, 37.16], [0.0, 13.91, 37.15], [2.01, 11.43, 36.23], [4.02, 8.57, 36.33], [2.01, 13.92, 35.83], [4.02, 5.13, 35.58], [2.01, 6.38, 35.33], [4.02, 3.06, 34.45], [2.02, 10.31, 34.03], [2.0, 1.73, 34.14], [0.0, 12.93, 33.54], [2.01, 7.73, 33.27], [0.0, 9.25, 33.19], [2.0, 4.62, 32.41], [0.01, 1.49, 30.97], [4.02, 7.18, 32.01], [2.02, 0.9, 31.9]], "relaxed_positions_A": [[0.01, 2.33, 6.67], [2.02, 1.17, 7.94], [2.01, 1.16, 10.73], [0.0, 2.32, 12.0], [2.01, 1.16, 15.13], [0.0, 2.32, 16.4], [0.0, 2.32, 19.19], [2.01, 1.16, 20.46], [0.0, 2.32, 23.59], [2.01, 1.15, 24.82], [2.01, 1.1, 27.59], [0.0, 2.36, 28.79], [2.02, 5.82, 6.67], [0.01, 4.66, 7.94], [0.0, 4.65, 10.73], [2.01, 5.81, 12.0], [0.0, 4.65, 15.13], [2.01, 5.81, 16.4], [2.01, 5.81, 19.19], [0.0, 4.65, 20.46], [2.01, 5.81, 23.59], [4.03, 4.66, 24.83], [0.0, 4.77, 27.61], [2.01, 5.81, 28.97], [0.01, 9.3, 6.67], [2.02, 8.14, 7.94], [2.01, 8.13, 10.73], [0.0, 9.3, 12.0], [2.01, 8.13, 15.13], [0.0, 9.3, 16.4], [0.0, 9.3, 19.19], [2.01, 8.13, 20.46], [0.0, 9.3, 23.59], [2.01, 8.14, 24.89], [2.01, 8.19, 27.72], [0.0, 9.33, 28.99], [2.02, 12.79, 6.67], [0.01, 11.63, 7.94], [0.0, 11.62, 10.73], [2.01, 12.78, 12.0], [0.0, 11.62, 15.13], [2.01, 12.78, 16.4], [2.01, 12.78, 19.19], [0.0, 11.62, 20.46], [2.01, 12.78, 23.59], [4.03, 11.62, 24.84], [0.0, 11.59, 27.62], [2.01, 12.76, 28.9], [0.0, 0.45, 60.39], [2.02, 1.34, 59.53], [4.0, 6.58, 60.56], [2.02, 12.2, 59.19], [4.0, 8.39, 58.95], [1.99, 7.18, 59.63], [-0.0, 4.32, 58.31], [2.0, 9.34, 57.99], [-0.0, 0.71, 57.82], [2.01, 2.05, 57.26], [4.02, 12.45, 56.58], [2.01, 5.78, 56.24], [2.01, 11.07, 56.07], [4.02, 8.31, 55.65], [2.01, 3.56, 55.26], [4.02, 5.17, 54.89], [2.01, 0.3, 54.56], [-0.0, 11.44, 54.24], [-0.0, 2.87, 54.02], [2.01, 10.11, 53.74], [-0.0, 6.69, 52.93], [2.01, 7.94, 52.7], [-0.0, 13.1, 52.38], [2.01, 4.49, 51.89], [-0.0, 1.64, 51.89], [2.01, 13.11, 51.03], [4.02, 10.25, 51.03], [2.01, 1.64, 50.54], [-0.0, 6.81, 50.23], [2.01, 8.06, 49.99], [4.02, 4.64, 49.18], [2.01, 11.88, 48.9], [2.01, 3.3, 48.69], [4.02, 0.5, 48.37], [2.01, 9.57, 48.04], [4.02, 11.29, 47.53], [2.01, 6.42, 47.21], [-0.0, 3.61, 46.89], [-0.0, 8.99, 46.66], [2.01, 2.29, 46.39], [-0.0, 12.81, 45.57], [2.01, 0.11, 45.35], [-0.0, 5.28, 45.02], [2.01, 10.62, 44.54], [-0.0, 7.76, 44.54], [2.01, 5.29, 43.68], [4.02, 2.43, 43.68], [2.01, 7.76, 43.19], [-0.0, 12.93, 42.88], [2.01, 0.24, 42.64], [4.02, 10.76, 41.82], [2.01, 4.05, 41.55], [2.01, 9.43, 41.33], [4.02, 6.62, 41.01], [2.01, 1.75, 40.68], [4.02, 3.47, 40.18], [2.01, 12.55, 39.86], [-0.0, 9.74, 39.53], [-0.0, 1.17, 39.31], [2.01, 8.41, 39.04], [-0.0, 4.99, 38.22], [2.01, 6.23, 37.99], [-0.0, 11.4, 37.67], [2.01, 2.79, 37.18], [-0.0, 13.88, 37.18], [2.01, 11.44, 36.25], [4.02, 8.56, 36.33], [2.01, 13.92, 35.85], [4.02, 5.12, 35.57], [2.01, 6.37, 35.32], [4.02, 3.02, 34.47], [2.01, 10.31, 34.05], [2.01, 1.71, 34.14], [-0.0, 12.9, 33.58], [2.01, 7.77, 33.27], [-0.0, 9.25, 33.18], [2.01, 4.65, 32.51], [-0.0, 1.45, 30.97], [4.02, 7.21, 31.96], [2.01, 0.91, 31.88]], "largest_force_eV_per_A": 0.012}, "notes_on_the_results": {"warnings": ["The slab of BaCu₂Se₂ carries a field, by which its levels are put 0.46 eV higher at the interface than in its middle. The values are less sure for that.", "In r²SCAN's narrower gaps the two crystals' bands overlap, so charge that passes between them may make the offsets too small.", "The joined cell has rearranged, moving an atom of Cu in BaCu₂Se₂ by 1.3 Å, and another search could end elsewhere.", "The crystals have begun to react or mix, and the values include that. These atoms have lost at least half of their shortest bonds to their own crystal, and are bonded to the other: 1 Cu of BaCu₂Se₂ (from Cu to Se).", "The comparison with measurements ranked the pairs of endings by their works of separation less the learned potential's costs of cutting their faces, and wasn't repeated with this ranking."]}, "run_times": ["structure search with the learned potential PET-MAD and D3 (128 atoms): 239 s on 16 vCPUs (AMD EPYC).", "r²SCAN+rVV10 potentials and edges of a bulk crystal in our DFT code, 2 runs (8 to 20 atoms): 8 to 10 s each on 16 vCPUs (AMD EPYC, Intel Xeon).", "HSE06 band edges of a bulk crystal in our DFT code (8 atoms): 14 s on 16 vCPUs (Intel Xeon).", "HSE06 band edges of a bulk crystal in our DFT code (20 atoms): 23 s on 60 vCPUs (AMD EPYC).", "r²SCAN+rVV10 relaxation of a slab in our DFT code, 7 runs (48 to 128 atoms): 68 to 1,628 s each on 16 vCPUs (Intel Xeon).", "r²SCAN+rVV10 single point of a slab in our DFT code, 7 runs (48 to 128 atoms): 34 to 542 s each on 16 vCPUs (Intel Xeon).", "r²SCAN+rVV10 single points of two or three slabs that differ in their far faces, for the ranking, in our DFT code, 2 runs (80 to 100 atoms): 418 to 4,573 s each on 16 vCPUs (Intel Xeon).", "HSE06 band edges of InSe, at listed points and over the zone, in our DFT code (8 atoms): 12 s on 16 vCPUs (Intel Xeon).", "HSE06 band edges of BaCu₂Se₂, at listed points and over the zone, in our DFT code (20 atoms): 33 s on 16 vCPUs (AMD EPYC)."]}